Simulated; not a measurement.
{"property": "how strain changes a point defect's energies", "host": "monoclinic HfO2", "formula": "HfO2", "defect": "In on a site of Hf paired with Nb on a site of Hf", "symbol": "In_Hf–Nb_Hf", "method": "Plane-wave PAW DFT, in a supercell of 144 sites with one k-point away from Γ, Gaussian smearing of 0.01 eV and no symmetry, at 0 K and without vibrations, dispersion or spin–orbit coupling. Each charge starts from its own lowest site, structure and spin, which a search of many sites, rebonded shapes and random moves had found in r²SCAN and HSE06, without strain and with an older build. HSE06 relaxed the atoms to 0.005 eV/Å without strain, and to 0.01 at each strain of the series. DD-r²SCAN, r²SCAN and HSEsol each moved the atoms again, without strain. Each method has its own lattice and elastic constants, and its cutoff's middle is 510 eV in HSE06, 570 eV in DD-r²SCAN, 570 eV in r²SCAN and 570 eV in HSEsol. DD-r²SCAN is a dielectric-dependent global hybrid on r²SCAN, whose 22.0% of exact exchange is the inverse of r²SCAN's optical permittivity. Each relaxed cell was searched for lower electronic states, with an open shell's net spin held. A strained one starts from the unstrained structure and magnetic order, so another form may come lower under strain. Dipoles come from the stress less the perfect supercell's, averaged over the defect's own symmetry. Charged formation energies have Kumagai and Oba's correction, with r²SCAN's static permittivity and its slope in the strain. Their dipoles take the band edge's own slope, in place of the program's estimated offset.", "known_error": "Against measurements, and as a share of their mean size, HSE06 missed the volumes of 12 dopants in Si, Ge, GaAs and diamond by 20% on average, the pressure shifts of 16 levels in Si, Ge, GaAs and InP by 19%, and the traceless dipoles of 6 defects in Si and diamond by 26%, with every clear sign right. Most of those levels' shifts are largely the band's own. No other host was checked, and so no oxide or nitride.", "definitions": "Strain and stress are positive in tension. The conventional cell's a lies along x and its b in the plane of x and y, and tensors are listed as xx, yy, zz, yz, xz and xy. The elastic dipole is minus the formation energy's slope in the strain, with the atoms' chemical potentials fixed. The relaxation volume is that energy's slope in the pressure, where 1 Å³ is 6.24 meV/GPa. It's the crystal's change of volume at a fixed number of sites. An atom's listed neighbours are only its nearest, and may leave out bonds that are over about a tenth longer. A charged defect's values depend on where its electrons go, and have the Fermi level tied to the valence band's top unless they name the conduction band. Where a strain splits either edge, dipoles and slopes take its mean, while the series takes the highest valence state and the lowest conduction one. Under biaxial strain the crystal is a film on the named plane with a free face, and under uniaxial stress a bar along the named direction with free sides, both by linear elasticity. The values hold only for the printed form and its copies under the host's symmetry. Any form on an unlike site or along an unlike bond wasn't strained, though it can lie close in energy and have slopes of the other sign.", "notes": ["By the search it can also take the charge -2, at which it wasn't strained.", "All the methods share a supercell and k-point that needn't have the host's symmetry. Where an unpaired electron has nearly equal orbitals to choose from, that can pick one or turn the dipole.", "r²SCAN has no value for the charge +1, since a carrier spread over the supercell."], "host_crystal": {"space_group": "P2_1/c", "a_b_c_Å": {"HSE06": [5.127, 5.174, 5.302], "DD-r²SCAN": [5.102, 5.164, 5.274], "r²SCAN": [5.113, 5.182, 5.295], "HSEsol": [5.083, 5.153, 5.247]}, "β_in_HSE06_degrees": 99.6, "volume_per_atom_Å3": {"HSE06": 11.56, "DD-r²SCAN": 11.42, "r²SCAN": 11.53, "HSEsol": 11.3}, "bulk_modulus_GPa": {"HSE06": 209, "DD-r²SCAN": 202, "r²SCAN": 195, "HSEsol": 197}, "elastic_constants_in_HSE06_GPa": {"C11": 358, "C12": 180, "C13": 107, "C15": 45, "C22": 421, "C23": 174, "C25": -9, "C33": 305, "C35": 2, "C44": 97, "C46": -11, "C55": 101, "C66": 141}, "band_gap_eV": {"HSE06": 5.72, "DD-r²SCAN": 6.59, "r²SCAN": 4.59, "HSEsol": 5.64}, "gap_under_pressure_meV_per_GPa": {"HSE06": 0.4, "DD-r²SCAN": 7.8, "r²SCAN": 5.4, "HSEsol": 11.3}, "dipole_to_add_per_unit_charge_for_the_conduction_band_in_HSE06_eV": [0.9, 1.7, -2.1, 0.0, -2.7, 0.0]}, "states": [{"charge": 1, "net_spin_μB": 1, "structure_in_HSE06": {"point_group_within_0.04_Å": "1", "in_words": "One In has 7 O at 2.08 to 2.34 Å, and lies 0.15 Å from a site of Hf, which in the perfect crystal has 7 neighbours at a mean 2.15 Å. One Nb has 7 O at 1.87 to 2.26 Å, and lies on a site of Hf, which in the perfect crystal has 7 neighbours at a mean 2.15 Å. The largest moments, in μB, are 0.79 on O.", "nearest_atoms_Å": ["In 0.18 -1.12 -1.29", "Nb -0.18 1.12 1.29", "O 0.98 -0.20 0.65", "O 1.42 2.25 1.60", "O -0.80 2.56 -0.04", "O 2.02 -2.04 -0.99", "O -1.71 0.09 2.23", "O 0.51 0.53 3.15", "O -0.47 -2.51 -2.77", "O -1.33 0.14 -0.28", "O -0.91 -2.59 -0.08", "O 1.48 0.50 -2.03", "O -1.27 2.69 2.51", "O -0.89 0.09 -3.00"]}, "Bader_charges_and_volumes_in_HSE06": "In +2.06 e and 11.0 Å³; Nb +2.94 e and 8.9 Å³; the perfect host's Hf +2.77 e and 9.8 Å³; the perfect host's O -1.39 e and 12.5 Å³", "elastic_dipole_eV": {"HSE06": [-1.8, -0.7, 2.1, -0.5, 1.3, 3.3], "DD-r²SCAN": [-2.3, -0.7, 1.2, -0.6, 1.4, 3.7], "HSEsol": [-2.7, -1.1, 0.1, -0.5, 1.4, 3.3]}, "relaxation_volume_Å3": {"HSE06": -0.1, "DD-r²SCAN": -0.6, "HSEsol": -1.3}, "relaxation_volume_with_the_Fermi_level_at_the_conduction_band_Å3": {"HSE06": 0.0, "DD-r²SCAN": 0.7, "HSEsol": 0.5}, "slopes_of_the_formation_energy": {"meV_per_%_of_biaxial_strain": {"(0 0 1)": {"HSE06": 48, "DD-r²SCAN": 46, "HSEsol": 43}}, "meV_per_%_of_strain_under_uniaxial_stress": {"[1 0 0]": {"HSE06": 25, "DD-r²SCAN": 28, "HSEsol": 30}}}}, {"charge": 0, "net_spin_μB": 0, "structure_in_HSE06": {"point_group_within_0.1_Å": "1", "in_words": "One In has 7 O at 2.09 to 2.36 Å, and lies on a site of Hf, which in the perfect crystal has 7 neighbours at a mean 2.15 Å. One Nb has 7 O at 1.87 to 2.27 Å, and lies on a site of Hf, which in the perfect crystal has 7 neighbours at a mean 2.15 Å.", "nearest_atoms_Å": ["In 0.21 -1.08 -1.31", "Nb -0.21 1.08 1.31", "O 0.94 -0.26 0.72", "O 1.38 2.21 1.61", "O -0.84 2.54 -0.02", "O 1.97 -2.13 -0.93", "O -1.75 0.05 2.26", "O 0.46 0.51 3.19", "O 1.38 0.51 -2.03", "O -0.49 -2.52 -2.75", "O -1.36 0.12 -0.25", "O -0.93 -2.61 -0.07", "O -1.31 2.66 2.53", "O -0.99 0.06 -2.99"]}, "Bader_charges_and_volumes_in_HSE06": "In +2.05 e and 11.0 Å³; Nb +2.94 e and 8.9 Å³", "elastic_dipole_eV": {"HSE06": [-1.6, -2.0, 0.6, 0.9, 0.6, 1.2], "DD-r²SCAN": [-1.7, -2.3, 0.3, 0.8, 0.6, 1.2], "r²SCAN": [-0.6, -1.1, 1.0, 0.8, 0.6, 1.2], "HSEsol": [-1.7, -2.3, 0.3, 0.8, 0.5, 1.2]}, "relaxation_volume_Å3": {"HSE06": -0.6, "DD-r²SCAN": -0.6, "r²SCAN": 0.1, "HSEsol": -0.7}, "slopes_of_the_formation_energy": {"meV_per_%_of_biaxial_strain": {"(0 0 1)": {"HSE06": 44, "DD-r²SCAN": 45, "r²SCAN": 29, "HSEsol": 44}}, "meV_per_%_of_strain_under_uniaxial_stress": {"[1 0 0]": {"HSE06": 12, "DD-r²SCAN": 11, "r²SCAN": 6, "HSEsol": 11}}}}, {"charge": -1, "net_spin_μB": 1, "structure_in_HSE06": {"point_group_within_0.04_Å": "1", "in_words": "One In has 7 O at 2.11 to 2.40 Å, and lies on a site of Hf, which in the perfect crystal has 7 neighbours at a mean 2.15 Å. One Nb has 7 O at 1.94 to 2.27 Å, and lies on a site of Hf, which in the perfect crystal has 7 neighbours at a mean 2.15 Å. The largest moments, in μB, are 0.77 on Nb.", "nearest_atoms_Å": ["In -1.44 1.26 0.23", "Nb 1.43 -1.26 -0.23", "O 0.37 0.18 0.53", "O -0.23 -2.41 -0.52", "O 0.71 -0.63 -2.08", "O -0.28 2.84 -0.54", "O 3.00 -0.17 -1.20", "O 2.05 -2.76 1.19", "O -2.14 -0.19 -1.23", "O -0.69 1.98 2.17", "O 2.53 -2.83 -1.44", "O -3.08 2.44 1.22", "O 2.60 -0.24 1.42", "O -2.60 -0.29 1.44", "O -2.65 2.40 -1.49"]}, "Bader_charges_and_volumes_in_HSE06": "In +2.05 e and 11.0 Å³; Nb +2.55 e and 10.3 Å³", "elastic_dipole_eV": {"HSE06": [4.6, 0.5, 1.7, 0.2, -0.4, 1.3], "DD-r²SCAN": [5.2, 0.6, 3.0, 0.2, -0.6, 1.3], "r²SCAN": [5.5, 1.2, 3.2, 0.2, -0.5, 1.5], "HSEsol": [5.4, 0.1, 3.5, 0.1, -0.8, 1.3]}, "relaxation_volume_Å3": {"HSE06": 2.1, "DD-r²SCAN": 3.1, "r²SCAN": 3.4, "HSEsol": 3.6}, "relaxation_volume_with_the_Fermi_level_at_the_conduction_band_Å3": {"HSE06": 2.1, "DD-r²SCAN": 1.9, "r²SCAN": 2.5, "HSEsol": 1.7}, "slopes_of_the_formation_energy": {"meV_per_%_of_biaxial_strain": {"(0 0 1)": {"HSE06": -36, "DD-r²SCAN": -30, "r²SCAN": -38, "HSEsol": -24}}, "meV_per_%_of_strain_under_uniaxial_stress": {"[1 0 0]": {"HSE06": -43, "DD-r²SCAN": -50, "r²SCAN": -49, "HSEsol": -55}}}}], "levels": [{"transition": "(+1/0)", "above_the_valence_band_eV": {"HSE06": 0.4, "DD-r²SCAN": 0.89, "HSEsol": 0.34}, "growth_of_its_distance_from_the_valence_band_meV_per_GPa": {"HSE06": -3, "DD-r²SCAN": 0, "HSEsol": 4}, "growth_of_its_distance_from_the_conduction_band_meV_per_GPa": {"HSE06": 4, "DD-r²SCAN": 8, "HSEsol": 8}}, {"transition": "(0/-1)", "notes": ["These charges' lowest forms are different centres, on unlike sites, along unlike axes or with their parts exchanged. So this level and its shifts hold only if the defect can move from one to the other."], "above_the_valence_band_eV": {"HSE06": 4.0, "DD-r²SCAN": 4.4, "r²SCAN": 3.38, "HSEsol": 4.1}, "growth_of_its_distance_from_the_valence_band_meV_per_GPa": {"HSE06": 17, "DD-r²SCAN": 23, "r²SCAN": 21, "HSEsol": 26}, "growth_of_its_distance_from_the_conduction_band_meV_per_GPa": {"HSE06": -16, "DD-r²SCAN": -16, "r²SCAN": -16, "HSEsol": -15}}], "agreement_of_the_methods": "Each of the defect's volumes and slopes has 3 to 4 methods. Of the 12 that aren't close to zero, they agree on every sign, and their range is a median 36% of the largest size. They agree on the order of the charges' volumes.", "series_in_HSE06": {"hydrostatic_pressure": {"volume_change_%": [-1.5, 0.0, 1.5], "pressure_GPa": [3.05, 0.0, -3.16], "band_gap_eV": [5.732, 5.718, 5.723], "charge_+1": {"change_in_formation_energy_meV": [-10, 0, -8], "the_same_at_the_conduction_band_meV": [3, 0, -3], "mean_distance_from_In_to_its_6_nearest_O_Å": [2.178, 2.186, 2.195], "mean_distance_from_Nb_to_its_5_nearest_O_Å": [2.008, 2.01, 2.011]}, "charge_0": {"change_in_formation_energy_meV": [-13, 0, 9], "mean_distance_from_In_to_its_6_nearest_O_Å": [2.186, 2.195, 2.205], "mean_distance_from_Nb_to_its_5_nearest_O_Å": [2.01, 2.011, 2.013]}, "charge_-1": {"change_in_formation_energy_meV": [50, 0, -34], "mean_distance_from_In_to_its_6_nearest_O_Å": [2.18, 2.189, 2.199], "mean_distance_from_Nb_to_its_5_nearest_O_Å": [2.067, 2.072, 2.077]}, "(+1/0)_above_the_valence_band_eV": [0.398, 0.401, 0.418], "(0/-1)_between_different_centres_above_the_valence_band_eV": [4.062, 3.998, 3.956]}, "biaxial_strain_on_(0 0 1)": {"strain_%": [-2.0, -1.0, 0.0, 1.0, 2.0], "stress_GPa": [-8.91, -4.41, 0.0, 4.24, 8.28], "volume_change_per_unit_strain": 1.08, "band_gap_eV": [5.882, 5.782, 5.718, 5.67, 5.63], "rise_of_the_valence_top_beyond_its_mean_slope_meV": [-37, -8, 0, -7, -28], "charge_+1": {"change_in_formation_energy_meV": [-155, -62, 0, 35, 44], "the_same_at_the_conduction_band_meV": [8, 2, 0, -13, -44], "mean_distance_from_In_to_its_6_nearest_O_Å": [2.163, 2.175, 2.186, 2.198, 2.209], "mean_distance_from_Nb_to_its_5_nearest_O_Å": [1.994, 2.002, 2.01, 2.016, 2.021]}, "charge_0": {"change_in_formation_energy_meV": [-115, -50, 0, 36, 58], "mean_distance_from_In_to_its_6_nearest_O_Å": [2.171, 2.183, 2.195, 2.207, 2.22], "mean_distance_from_Nb_to_its_5_nearest_O_Å": [1.995, 2.004, 2.011, 2.018, 2.023]}, "charge_-1": {"change_in_formation_energy_meV": [79, 37, 0, -35, -71], "mean_distance_from_In_to_its_6_nearest_O_Å": [2.162, 2.175, 2.189, 2.203, 2.218], "mean_distance_from_Nb_to_its_5_nearest_O_Å": [2.053, 2.063, 2.072, 2.08, 2.088]}, "(+1/0)_above_the_valence_band_eV": [0.441, 0.412, 0.401, 0.402, 0.415], "(0/-1)_between_different_centres_above_the_valence_band_eV": [4.193, 4.086, 3.998, 3.927, 3.87]}, "uniaxial_stress_along_[1 0 0]": {"strain_%": [-1.0, 0.0, 1.0], "stress_GPa": [-2.48, 0.0, 2.59], "volume_change_per_unit_strain": 0.49, "band_gap_eV": [5.737, 5.718, 5.7], "charge_+1": {"change_in_formation_energy_meV": [-27, 0, 21], "the_same_at_the_conduction_band_meV": [-8, 0, 2], "mean_distance_from_In_to_its_6_nearest_O_Å": [2.185, 2.186, 2.188], "mean_distance_from_Nb_to_its_5_nearest_O_Å": [2.008, 2.01, 2.011]}, "charge_0": {"change_in_formation_energy_meV": [-13, 0, 11], "mean_distance_from_In_to_its_6_nearest_O_Å": [2.194, 2.195, 2.197], "mean_distance_from_Nb_to_its_5_nearest_O_Å": [2.01, 2.011, 2.013]}, "charge_-1": {"change_in_formation_energy_meV": [43, 0, -43], "mean_distance_from_In_to_its_6_nearest_O_Å": [2.187, 2.189, 2.192], "mean_distance_from_Nb_to_its_5_nearest_O_Å": [2.07, 2.072, 2.074]}, "(+1/0)_above_the_valence_band_eV": [0.415, 0.401, 0.391], "(0/-1)_between_different_centres_above_the_valence_band_eV": [4.054, 3.998, 3.944]}}, "run_times": ["HSE06 relaxation and search for lower states of the perfect supercell, in the DFT code (144 atoms): 42 s on one H200.", "HSE06 relaxation and search for lower states, in the DFT code, 3 runs (144 atoms): 43 to 52 s each on one H100.", "HSE06 relaxations and searches for lower states under strain of the perfect supercell, in the DFT code, 2 runs (144 atoms): 76 to 92 s each on one H200.", "HSE06 relaxations and searches for lower states under strain of the perfect supercell, in the DFT code (144 atoms): 138 s on one H100.", "HSE06 relaxations and searches for lower states under strain, in the DFT code, 3 runs (144 atoms): 294 to 381 s each on one H100.", "DD-r²SCAN relaxation and search for lower states of the perfect supercell, in the DFT code (144 atoms): 56 s on one H200.", "DD-r²SCAN relaxation and search for lower states, in the DFT code, 3 runs (144 atoms): 67 to 77 s each on one H100.", "r²SCAN relaxation and search for lower states of the perfect supercell, in the DFT code (144 atoms): 178 s on 16 vCPUs (AMD EPYC).", "r²SCAN relaxation and search for lower states, in the DFT code, 3 runs (144 atoms): 244 to 445 s each on 16 vCPUs (Intel Xeon 6975P-C).", "HSEsol relaxation and search for lower states of the perfect supercell, in the DFT code (144 atoms): 58 s on one H100.", "HSEsol relaxation and search for lower states, in the DFT code, 3 runs (144 atoms): 59 to 70 s each on one H100."]}